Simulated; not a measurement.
{"formula": "Fr2Rh3S4", "space_group": "Fmmm", "property": "Bader charges", "method": {"name": "r²SCAN+rVV10, with Bader's analysis of the density", "program": "our DFT code", "known_error": "In our tests on over 100 crystals, our DFT code's and VASP's mean charges of an element differed by 0.01 e in the median, and by about 0.3 e at most, in perchlorates, where our DFT code's match a calculation with all the electrons."}, "notes": ["A Bader charge is not an oxidation state: in a salt it's usually smaller, and in an alloy it also counts how the atoms share the space.", "Our own script averages the atoms' charges, and gives any maximum of the density on a bond between two like atoms of a non-metal or metalloid to those atoms.", "The values leave out spin–orbit coupling.", "The remaining notes are on the crystal's structure and ground state.", "Nearly all the compounds of Fr from which the hull is built are copies of like elements' compounds, so a missing competing phase is likelier than usual.", "The magnetic orders were compared without spin–orbit coupling, which is strong on Rh, and can change which is lowest.", "r²SCAN+rVV10 can choose the wrong magnetic order, or give one to a crystal that really has none."], "caution": "The crystal's structure or ground state is in some doubt; see the notes after the results.", "structure": {"cell": {"a": 6.066, "b": 10.371, "c": 14.937}, "sites": [["Fr", "8i", 0, 0, 0.3366], ["Rh", "4a", 0, 0, 0], ["Rh", "8e", 0.25, 0.25, 0], ["S", "16m", 0, 0.1673, 0.104]], "relaxed_in": "r²SCAN+rVV10", "starting_structure": "a guess, made by putting other elements into another crystal's structure, with its cell estimated from like compounds, by learned potentials and a fit to DFT's volumes"}, "values": {"mean_charges_e": {"Fr": 0.81, "Rh": 0.33, "S": -0.65}, "mean_basin_volumes_Å3": {"Fr": 38.7, "Rh": 18.5, "S": 25.4}}, "ground_state": {"method": "r²SCAN+rVV10", "program": "our DFT code", "energy_above_hull_meV_per_atom": 0, "magnetic_order": "ferromagnetic", "kind_of_order_is_decided_in_this_method": false}, "notes_on_the_results": {"notes": ["The remaining notes are on the crystal's structure and ground state.", "The magnetic order is undecided, since the lowest states are too close to rank with confidence.", "Calculated moments can open a gap as narrow as this crystal's in one that is really a metal, as r²SCAN's do in TaSe₂, though a real gap may also be wider."]}, "run_times": {"this_property": ["Our DFT code, r²SCAN+rVV10 single point with Bader charges (9 atoms, 192 k-points, spin-polarised): 15 s on 16 vCPUs (AMD EPYC)."]}}